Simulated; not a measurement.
{"material": "R-3c LaAlO₃(10-14) on Cc Cu₂SiSe₃(010)", "family": "junctions of semiconductors and insulators", "design": {"substrate": "Cu2SiSe3", "film": "LaAlO3", "fit": 1}, "method": "One abrupt interface between two stoichiometric slabs in vacuum, at 0 K, with the film strained to the substrate. Indices are on the axes of each space group's standard setting. Each crystal was relaxed beforehand in r²SCAN+rVV10 in VASP. The learned potential PET-MAD ranked its faces and endings, and with D3 chose the arrangement, and but for magnetic metals and some other magnets set the film's thinning and inner displacements and each slab's far face, which DFT holds as they are. r²SCAN+rVV10 in our DFT code (PAW, 480 eV, dipole correction) relaxed up to 6 Å on each side of the interface, and the same atoms of each slab alone, for up to three pairs of endings. The values are those of the pair with the highest work of separation less the cost of its two cuts, which is the potential's less what the bare slabs gain in DFT. Band edges are those of the unstrained bulk crystals in HSE06, plus any spin–orbit shift from r²SCAN in VASP, lined up by the atoms' potentials in each slab's middle, and followed to the interface along any field there.", "check_against_measurements": {"summary": "The valence offsets were compared with published measurements on 103 pairs, whatever face was measured, and the conduction offsets on 40, many of them derived from measured gaps. They were 0.91 and 0.93 eV off (root mean square). Half of the valence offsets were within 0.38 eV, but 19 missed by over 1 eV, and the worst by 3.9 eV. Sorted afterwards, those with a face that is said to be made neutral by a partly filled plane, or with a warning of a field, did no better than predicting no change, and those with a gap of over 6 eV were about 1.2 eV off. The work and the dipole are unchecked. About a fifth of the library was added after this comparison: most of its magnets, ordered alloys and semimetals, every crystal of over 24 atoms, and those with Pr, Nd or a noble gas.", "properties": {"valence offset": {"bar": "missed, with a mean error in a change of 0.92 eV, against a bar of 0.35 and 1.76 for predicting no change", "least_change_taken_as_resolved": "0.95 eV"}, "conduction offset": {"bar": "missed, with a mean error in a change of 0.70 eV, against a bar of 0.35 and 1.42 for predicting no change", "least_change_taken_as_resolved": "0.95 eV"}}}, "known_limit": "Our DFT code often warns that a k-mesh, which is shifted off Γ, lacks the crystal's symmetry. For 107 bulk crystals with that warning, the HSE06 gaps were within 0.1 eV of VASP's. Its effect on the slabs is untested.", "warnings": ["Nothing tests how far the two crystals would react in time, or whether this interface could be grown. Other faces, endings or oxygen contents can give very different values."], "caution": "Some of these results are doubtful; see the notes after them.", "substrate": {"formula": "Cu2SiSe3", "space_group": "Cc", "lattice_lengths_A": [6.653, 11.686, 6.659], "face": "(010)", "cells_in_the_ending": 1, "outer_planes_before_relaxing": "CuSiSe₂, Cu₂Se₂ at 2.0 Å", "on_the_relaxed_bare_face": "each element's outermost atom lies at a depth of 0.0 Å for Se, 0.9 Å for Si and 1.0 Å for Cu", "hse06_gap_eV": 1.41, "r2scan_rvv10_gap_without_spin_orbit_coupling_eV": 0.71, "spin_orbit_coupling_included": true, "bare_ionisation_energy_eV": 5.52, "bare_electron_affinity_eV": 4.11}, "film": {"formula": "LaAlO3", "space_group": "R-3c", "lattice_lengths_A": [5.35, 5.35, 13.066], "face": "(10-14)", "cells_in_the_ending": 1, "outer_planes_before_relaxing": "O₂, La₂Al₂O₂ at 1.4 Å, O₄ at 2.7 Å (the cut goes through a plane of O₄, and leaves it partly filled, with O₂)", "on_the_relaxed_bare_face": "each element's outermost atom lies at a depth of 0.0 Å for O, 0.9 Å for La and 1.1 Å for Al", "note": "The lattice lengths are the unstrained crystal's, and the bare levels the strained film's.", "hse06_gap_eV": 5.24, "r2scan_rvv10_gap_without_spin_orbit_coupling_eV": 4.34, "spin_orbit_coupling_included": true, "bare_ionisation_energy_eV": 7.31, "bare_electron_affinity_eV": 2.07}, "fit": "2 cells of LaAlO₃(10-14) on 2 of Cu₂SiSe₃(010), with [20-2-1] along [101], in 84.1 Å² and 236 atoms; the film is strained by +3.0% and +0.9% in the plane and −0.9% along its normal", "values": {"valence_offset_eV": -3.83, "conduction_offset_eV": 0.0, "work_of_separation_J_per_m2": 1.54, "shortest_distance_across_A": 1.67, "interface_dipole_eV": -2.04, "alignment": "between types I and II, as the two conduction edges are nearly level"}, "standard_errors": {}, "definitions": {"valence_offset_eV": "The film's valence edge less the substrate's.", "conduction_offset_eV": "The film's conduction edge less the substrate's.", "work_of_separation_J_per_m2": "The energy to part the interface into two relaxed slabs, with the film still strained.", "shortest_distance_across_A": "The shortest distance between an atom of the substrate and one of the film.", "interface_dipole_eV": "How far joining raises the film's levels against the substrate's, from where a common vacuum level puts them."}, "search": ["the learned potential PET-MAD, with D3's dispersion, relaxed 64 placings of 3 pairs of endings, and has a work of separation of 1.66 J/m² for this one", "Cu₂SiSe₃ ends, before relaxing and in one cell of its face, in CuSiSe₂, Cu₂Se₂ at 2.0 Å", "LaAlO₃ ends, before relaxing and in one cell of its face, in O₂, La₂Al₂O₂ at 1.4 Å, O₄ at 2.7 Å (the cut goes through a plane of O₄, and leaves it partly filled, with O₂)"], "other_endings": ["in the same DFT with LaAlO₃ ending in another arrangement of the same planes, which ranks 0.50 J/m² behind: valence offset −3.91 eV, conduction offset −0.08 eV, dipole −1.90 eV and work of separation 1.02 J/m², with a bare ionisation energy of 7.54 eV for LaAlO₃ and O–Si nearest across (its joined cell's furthest atom, of O, moved 2.33 Å; less sure, for a rearranged joined cell)", "in the same DFT with LaAlO₃ ending in O₂, La₂Al₂O₂ at 1.3 Å, O₄ at 2.6 Å (the cut goes through a plane of O₄, and leaves it partly filled, with O₂), which ranks 0.58 J/m² behind: valence offset −2.38 eV, conduction offset +1.45 eV, dipole −0.51 eV and work of separation 0.78 J/m², with a bare ionisation energy of 7.39 eV for LaAlO₃ and O–Si nearest across (its joined cell's furthest atom, of Cu, moved 0.77 Å; less sure, for next to no gap in the joined cell)"], "bonding": "shortest distance across 1.67 Å (O–Si, the film's atom first); contacts within 1.17 times their covalent radii and 0.7 Å of both atoms' shortest: O–Si 2.4 per nm² at 1.67–1.68 Å, O–Cu 2.4 per nm² at 2.09–2.11 Å, Al–Cu 2.4 per nm² at 2.75–2.77 Å, La–Se 4.8 per nm² at 3.05–3.10 Å", "structure": {"cell_A": [[-4.545, 6.317, 0.0], [-8.761, -6.317, 0.0], [0.0, 0.0, 56.0]], "symbols": "Se Se Si Cu Se Cu Cu Se Cu Si Se Se Se Se Si Cu Se Cu Cu Se Cu Si Se Se Se Se Si Cu Se Cu Cu Se Cu Si Se Se Se Se Si Cu Se Cu Cu Se Cu Si Se Se Se Se Si Cu Se Cu Cu Se Cu Si Se Se Se Se Si Cu Se Cu Cu Se Cu Si Se Se Se Se Si Cu Se Cu Cu Se Cu Si Se Se Se Se Si Cu Se Cu Cu Se Cu Si Se Se O O La La Al Al O O O O O O La La Al Al O O O O O O La La Al Al O O O O O O La La Al Al O O O O O O La La Al Al O O O O O O La La Al Al O O O O O O La La Al Al O O O O O O La La Al Al O O O O O O La La Al Al O O O O O O La La Al Al O O O O O O La La Al Al O O O O O O La La Al Al O O O O O O La La Al Al O O O O O O La La Al Al O O O O", "substrate_atoms": 96, "positions_from_the_learned_potential_A": [[-10.94, -0.91, 7.33], [-8.69, -3.88, 7.49], [-10.57, -2.92, 8.19], [-12.74, 0.26, 8.34], [-3.25, 2.3, 9.48], [-10.05, -0.16, 9.43], [-5.55, 3.07, 9.58], [-7.69, -0.82, 9.7], [-2.29, 3.16, 11.49], [-4.44, 6.16, 11.52], [-11.03, -0.76, 11.55], [-8.75, -4.07, 11.6], [-7.71, -0.91, 13.44], [-3.3, 2.39, 13.51], [-5.47, 3.01, 13.51], [-9.98, -0.0, 13.54], [-8.72, -3.96, 15.35], [-13.25, -0.02, 15.39], [-10.98, -3.18, 15.5], [-10.99, -0.8, 15.54], [-5.6, 3.16, 17.35], [-9.85, -0.15, 17.38], [-7.68, -0.77, 17.38], [-3.33, 2.25, 17.45], [-11.03, -0.91, 19.29], [-8.74, -3.93, 19.36], [-10.91, -3.31, 19.36], [-4.54, 6.31, 19.38], [-3.29, 2.36, 21.2], [-9.92, -0.02, 21.23], [-5.54, 3.14, 21.35], [-7.67, -0.8, 21.38], [-2.27, 3.16, 23.19], [-13.18, -0.15, 23.22], [-11.01, -0.77, 23.22], [-8.76, -4.07, 23.29], [-7.72, -0.92, 25.11], [-3.32, 2.36, 25.15], [-5.48, 3.0, 25.23], [-10.0, -0.02, 25.25], [-8.69, -3.95, 27.06], [-13.25, -0.01, 27.07], [-10.95, -3.22, 27.1], [-11.02, -0.85, 27.21], [-5.53, 3.12, 29.17], [-9.93, -0.1, 29.03], [-7.72, -0.78, 29.01], [-3.26, 2.27, 29.06], [-4.29, -0.91, 7.33], [-6.58, 2.44, 7.49], [-8.46, 3.4, 8.19], [-6.09, 0.26, 8.34], [-9.91, 2.3, 9.48], [-3.4, -0.16, 9.43], [-7.66, -3.24, 9.58], [-5.58, 5.5, 9.7], [-4.4, -3.16, 11.49], [-6.55, -0.16, 11.52], [-4.37, -0.76, 11.55], [-6.65, 2.24, 11.6], [-5.6, 5.4, 13.44], [-9.96, 2.39, 13.51], [-7.58, -3.31, 13.51], [-3.33, -0.0, 13.54], [-6.61, 2.36, 15.35], [-6.6, -0.02, 15.39], [-8.87, 3.14, 15.5], [-4.34, -0.8, 15.54], [-7.71, -3.16, 17.35], [-3.2, -0.15, 17.38], [-5.58, 5.54, 17.38], [-9.98, 2.25, 17.45], [-4.38, -0.91, 19.29], [-6.63, 2.39, 19.36], [-8.8, 3.01, 19.36], [-6.65, -0.0, 19.38], [-9.94, 2.36, 21.2], [-3.27, -0.02, 21.23], [-7.65, -3.18, 21.35], [-5.56, 5.52, 21.38], [-8.93, 3.16, 23.19], [-6.53, -0.15, 23.22], [-4.36, -0.77, 23.22], [-6.65, 2.25, 23.29], [-5.6, 5.4, 25.12], [-9.97, 2.36, 25.16], [-7.58, -3.32, 25.22], [-3.34, -0.02, 25.25], [-6.59, 2.37, 27.07], [-6.59, -0.0, 27.04], [-8.86, 3.09, 27.14], [-4.37, -0.86, 27.2], [-7.62, -3.2, 29.17], [-3.3, -0.04, 29.01], [-1.1, -0.77, 29.04], [-9.92, 2.22, 29.09], [-11.13, -0.99, 48.67], [-8.87, -4.09, 48.61], [-13.03, 0.07, 47.74], [-10.8, -3.11, 47.69], [-9.94, -0.13, 47.56], [-7.68, -3.23, 47.53], [-10.98, 1.54, 47.6], [-8.55, -1.48, 47.68], [-6.31, -2.36, 46.58], [-10.78, -0.85, 46.15], [-8.71, 0.86, 46.48], [-8.58, -3.78, 46.06], [-8.69, -1.56, 44.95], [-10.92, 1.56, 45.01], [-9.75, -4.76, 45.0], [-12.01, -1.59, 45.01], [-6.63, -0.11, 44.99], [-13.07, 0.05, 45.03], [-10.88, -0.89, 43.65], [-6.51, -2.55, 43.81], [-8.83, -3.98, 43.52], [-8.8, 0.86, 43.69], [-13.17, -0.02, 42.36], [-10.88, -3.17, 42.35], [-9.83, -0.01, 42.35], [-7.56, -3.17, 42.35], [-11.09, 1.47, 42.35], [-8.58, -1.5, 42.36], [-6.33, -2.42, 41.12], [-10.93, -0.95, 41.12], [-8.87, 0.82, 40.95], [-8.66, -3.81, 40.94], [-8.71, -1.59, 39.71], [-10.97, 1.58, 39.71], [-9.76, -4.75, 39.71], [-12.03, -1.59, 39.71], [-6.63, -0.1, 39.7], [-13.04, 0.08, 39.71], [-10.8, -0.83, 38.47], [-6.47, -2.52, 38.47], [-8.79, -3.92, 38.3], [-8.74, 0.93, 38.3], [-13.18, -0.01, 37.06], [-10.89, -3.16, 37.06], [-9.84, -0.0, 37.06], [-7.57, -3.16, 37.06], [-11.1, 1.49, 37.06], [-8.59, -1.49, 37.07], [-6.43, -2.44, 35.7], [-10.97, -0.93, 35.83], [-8.89, 0.78, 35.58], [-8.72, -3.88, 35.76], [-8.71, -1.6, 34.49], [-11.01, 1.61, 34.46], [-5.38, -1.58, 34.37], [-7.64, 1.59, 34.42], [-6.61, -0.06, 34.38], [-13.09, 0.05, 34.4], [-10.79, -0.8, 33.22], [-6.3, -2.36, 32.87], [-8.63, -3.82, 33.26], [-8.55, 1.02, 32.77], [-8.6, 3.25, 31.68], [-6.44, 0.13, 31.71], [-9.82, 0.0, 31.96], [-7.62, -3.17, 31.9], [-11.03, 1.51, 32.0], [-8.59, -1.48, 31.98], [-10.64, -0.63, 30.43], [-8.74, -3.94, 30.7], [-6.75, 2.17, 48.67], [-4.49, -0.93, 48.61], [-8.65, 3.23, 47.74], [-6.42, 0.05, 47.69], [-5.56, 3.03, 47.56], [-3.3, -0.07, 47.53], [-6.6, 4.7, 47.6], [-4.17, 1.68, 47.68], [-1.92, 0.8, 46.58], [-6.4, 2.3, 46.15], [-4.33, 4.02, 46.48], [-4.2, -0.62, 46.06], [-4.31, 1.6, 44.95], [-6.54, 4.72, 45.01], [-5.37, -1.6, 45.0], [-7.63, 1.56, 45.01], [-2.25, 3.05, 44.99], [-8.69, 3.21, 45.03], [-6.5, 2.26, 43.65], [-2.13, 0.61, 43.81], [-4.45, -0.83, 43.52], [-4.42, 4.02, 43.69], [-8.79, 3.14, 42.36], [-6.5, -0.01, 42.35], [-5.45, 3.14, 42.35], [-3.18, -0.02, 42.35], [-6.71, 4.63, 42.35], [-4.2, 1.65, 42.36], [-1.95, 0.74, 41.12], [-6.55, 2.21, 41.12], [-4.49, 3.97, 40.95], [-4.28, -0.65, 40.94], [-4.33, 1.57, 39.71], [-6.59, 4.73, 39.71], [-5.38, -1.59, 39.71], [-7.65, 1.57, 39.71], [-2.25, 3.06, 39.7], [-8.66, 3.24, 39.71], [-6.42, 2.32, 38.47], [-2.09, 0.64, 38.47], [-4.41, -0.76, 38.3], [-4.36, 4.09, 38.3], [-8.79, 3.15, 37.06], [-6.51, 0.0, 37.06], [-5.46, 3.16, 37.06], [-3.19, -0.0, 37.06], [-6.72, 4.65, 37.06], [-4.2, 1.67, 37.07], [-2.05, 0.71, 35.7], [-6.6, 2.21, 35.88], [-4.52, 3.94, 35.57], [-4.32, -0.7, 35.7], [-4.34, 1.57, 34.5], [-6.61, 4.74, 34.46], [-9.74, -4.72, 34.42], [-12.03, -1.58, 34.37], [-2.24, 3.08, 34.4], [-8.71, 3.21, 34.42], [-6.37, 2.44, 33.35], [-1.88, 0.86, 32.86], [-4.31, -0.73, 33.11], [-4.2, 4.15, 32.76], [-13.05, 0.16, 31.68], [-10.74, -3.11, 31.73], [-5.47, 3.13, 31.92], [-3.2, 0.02, 31.95], [-6.65, 4.73, 31.99], [-4.22, 1.64, 32.0], [-6.58, 2.3, 30.75], [-4.03, -0.56, 30.41]], "relaxed_positions_A": [[-10.94, -0.91, 7.33], [-8.69, -3.88, 7.49], [-10.57, -2.92, 8.19], [-12.74, 0.26, 8.34], [-3.25, 2.3, 9.48], [-10.05, -0.16, 9.43], [-5.55, 3.07, 9.58], [-7.69, -0.82, 9.7], [-2.29, 3.16, 11.49], [-4.44, 6.16, 11.52], [-11.03, -0.76, 11.55], [-8.75, -4.07, 11.6], [-7.71, -0.91, 13.44], [-3.3, 2.39, 13.51], [-5.47, 3.01, 13.51], [-9.98, -0.0, 13.54], [-8.72, -3.96, 15.35], [-13.25, -0.02, 15.39], [-10.98, -3.18, 15.5], [-10.99, -0.8, 15.54], [-5.6, 3.16, 17.35], [-9.85, -0.15, 17.38], [-7.68, -0.77, 17.38], [-3.33, 2.25, 17.45], [-11.03, -0.91, 19.29], [-8.74, -3.93, 19.36], [-10.91, -3.31, 19.36], [-4.54, 6.31, 19.38], [-3.29, 2.36, 21.2], [-9.92, -0.02, 21.23], [-5.54, 3.14, 21.35], [-7.67, -0.8, 21.38], [-2.27, 3.16, 23.19], [-13.18, -0.15, 23.22], [-11.01, -0.77, 23.22], [-8.76, -4.07, 23.29], [-7.72, -0.92, 25.13], [-3.31, 2.35, 25.16], [-5.47, 3.0, 25.21], [-9.98, -0.02, 25.24], [-8.68, -3.94, 27.08], [-13.27, -0.0, 27.09], [-10.95, -3.24, 27.12], [-11.05, -0.87, 27.2], [-5.49, 3.14, 29.14], [-9.96, -0.14, 29.01], [-7.74, -0.77, 29.01], [-3.26, 2.24, 29.07], [-4.29, -0.91, 7.33], [-6.58, 2.44, 7.49], [-8.46, 3.4, 8.19], [-6.09, 0.26, 8.34], [-9.91, 2.3, 9.48], [-3.4, -0.16, 9.43], [-7.66, -3.24, 9.58], [-5.58, 5.5, 9.7], [-4.4, -3.16, 11.49], [-6.55, -0.16, 11.52], [-4.37, -0.76, 11.55], [-6.65, 2.24, 11.6], [-5.6, 5.4, 13.44], [-9.96, 2.39, 13.51], [-7.58, -3.31, 13.51], [-3.33, -0.0, 13.54], [-6.61, 2.36, 15.35], [-6.6, -0.02, 15.39], [-8.87, 3.14, 15.5], [-4.34, -0.8, 15.54], [-7.71, -3.16, 17.35], [-3.2, -0.15, 17.38], [-5.58, 5.54, 17.38], [-9.98, 2.25, 17.45], [-4.38, -0.91, 19.29], [-6.63, 2.39, 19.36], [-8.8, 3.01, 19.36], [-6.65, -0.0, 19.38], [-9.94, 2.36, 21.2], [-3.27, -0.02, 21.23], [-7.65, -3.18, 21.35], [-5.56, 5.52, 21.38], [-8.93, 3.16, 23.19], [-6.53, -0.15, 23.22], [-4.36, -0.77, 23.22], [-6.65, 2.25, 23.29], [-5.6, 5.4, 25.14], [-9.95, 2.35, 25.17], [-7.57, -3.32, 25.21], [-3.32, -0.03, 25.24], [-6.59, 2.37, 27.08], [-6.61, 0.0, 27.05], [-8.86, 3.07, 27.16], [-4.4, -0.87, 27.19], [-7.58, -3.17, 29.14], [-3.35, -0.06, 28.99], [-1.14, -0.77, 29.04], [-9.92, 2.18, 29.09], [-11.1, -0.97, 48.65], [-8.84, -4.07, 48.6], [-13.0, 0.09, 47.73], [-10.77, -3.09, 47.67], [-9.91, -0.11, 47.54], [-7.65, -3.21, 47.51], [-10.95, 1.56, 47.59], [-8.52, -1.46, 47.67], [-6.28, -2.34, 46.56], [-10.75, -0.84, 46.14], [-8.69, 0.88, 46.46], [-8.55, -3.76, 46.05], [-8.66, -1.54, 44.94], [-10.89, 1.58, 45.0], [-9.73, -4.74, 44.99], [-11.98, -1.58, 44.99], [-6.6, -0.09, 44.97], [-13.04, 0.07, 45.01], [-10.85, -0.88, 43.64], [-6.48, -2.54, 43.8], [-8.81, -3.97, 43.5], [-8.78, 0.88, 43.67], [-13.14, -0.0, 42.34], [-10.86, -3.15, 42.34], [-9.81, 0.0, 42.34], [-7.53, -3.16, 42.34], [-11.06, 1.49, 42.33], [-8.55, -1.49, 42.35], [-6.31, -2.4, 41.11], [-10.9, -0.93, 41.1], [-8.85, 0.83, 40.93], [-8.63, -3.79, 40.93], [-8.68, -1.57, 39.7], [-10.94, 1.59, 39.69], [-9.73, -4.73, 39.69], [-12.0, -1.57, 39.69], [-6.61, -0.08, 39.69], [-13.02, 0.1, 39.7], [-10.77, -0.82, 38.46], [-6.45, -2.5, 38.46], [-8.77, -3.9, 38.29], [-8.72, 0.95, 38.28], [-13.15, 0.01, 37.05], [-10.86, -3.14, 37.05], [-9.82, 0.01, 37.05], [-7.54, -3.14, 37.05], [-11.07, 1.5, 37.04], [-8.56, -1.48, 37.05], [-6.4, -2.42, 35.7], [-10.95, -0.93, 35.84], [-8.88, 0.81, 35.57], [-8.71, -3.85, 35.76], [-8.66, -1.57, 34.46], [-10.97, 1.64, 34.41], [-5.34, -1.55, 34.36], [-7.61, 1.62, 34.4], [-6.61, -0.06, 34.37], [-13.05, 0.09, 34.41], [-10.75, -0.78, 33.23], [-6.26, -2.36, 32.88], [-8.6, -3.78, 33.26], [-8.54, 1.06, 32.76], [-8.58, 3.28, 31.61], [-6.42, 0.13, 31.67], [-9.8, 0.02, 31.94], [-7.6, -3.15, 31.88], [-11.03, 1.51, 31.99], [-8.55, -1.44, 31.97], [-10.66, -0.66, 30.45], [-8.74, -3.93, 30.7], [-6.72, 2.19, 48.65], [-4.46, -0.92, 48.6], [-8.62, 3.25, 47.73], [-6.39, 0.07, 47.67], [-5.53, 3.04, 47.54], [-3.27, -0.05, 47.51], [-6.57, 4.72, 47.59], [-4.14, 1.69, 47.67], [-1.9, 0.82, 46.56], [-6.37, 2.32, 46.14], [-4.31, 4.04, 46.46], [-4.17, -0.6, 46.05], [-4.28, 1.61, 44.94], [-6.51, 4.74, 45.0], [-5.35, -1.58, 44.99], [-7.6, 1.58, 44.99], [-2.22, 3.06, 44.97], [-8.66, 3.23, 45.01], [-6.47, 2.28, 43.64], [-2.1, 0.62, 43.8], [-4.43, -0.81, 43.5], [-4.4, 4.03, 43.67], [-8.76, 3.16, 42.34], [-6.48, 0.01, 42.34], [-5.43, 3.16, 42.34], [-3.15, 0.0, 42.34], [-6.68, 4.65, 42.33], [-4.17, 1.67, 42.35], [-1.93, 0.76, 41.11], [-6.52, 2.23, 41.1], [-4.46, 3.99, 40.93], [-4.25, -0.64, 40.93], [-4.3, 1.58, 39.7], [-6.56, 4.75, 39.69], [-5.35, -1.57, 39.69], [-7.62, 1.59, 39.69], [-2.23, 3.08, 39.69], [-8.64, 3.26, 39.7], [-6.39, 2.34, 38.46], [-2.06, 0.65, 38.46], [-4.39, -0.74, 38.29], [-4.34, 4.11, 38.28], [-8.77, 3.17, 37.05], [-6.48, 0.02, 37.05], [-5.44, 3.17, 37.05], [-3.16, 0.01, 37.05], [-6.69, 4.66, 37.04], [-4.18, 1.68, 37.05], [-2.01, 0.73, 35.7], [-6.59, 2.21, 35.89], [-4.5, 3.96, 35.57], [-4.31, -0.67, 35.7], [-4.3, 1.6, 34.46], [-6.57, 4.77, 34.41], [-9.7, -4.7, 34.4], [-12.01, -1.56, 34.36], [-2.23, 3.09, 34.39], [-8.66, 3.24, 34.43], [-6.32, 2.46, 33.35], [-1.84, 0.86, 32.84], [-4.28, -0.69, 33.11], [-4.19, 4.19, 32.77], [-13.03, 0.16, 31.6], [-10.73, -3.09, 31.69], [-5.45, 3.14, 31.91], [-3.18, 0.04, 31.92], [-6.64, 4.73, 31.97], [-4.18, 1.67, 31.99], [-6.57, 2.31, 30.75], [-4.07, -0.57, 30.41]], "largest_force_eV_per_A": 0.02}, "notes_on_the_results": {"warnings": ["LaAlO₃'s bare levels, and so the dipole, are those of its partly filled plane, and may be far from a real surface's. So may the line-up, where the crystals hardly bond."]}, "run_times": ["structure search with the learned potential PET-MAD and D3 (236 atoms): 720 s on 16 vCPUs (AMD EPYC).", "r²SCAN+rVV10 potentials and edges of a bulk crystal in our DFT code, 2 runs (10 to 12 atoms): 9 to 14 s each on 16 vCPUs (AMD EPYC, Intel Xeon).", "HSE06 band edges of a bulk crystal in our DFT code, 2 runs (10 to 12 atoms): 6 to 31 s each on 16 vCPUs (AMD EPYC).", "r²SCAN+rVV10 relaxation of a slab in our DFT code, 7 runs (96 to 236 atoms): 92 to 2,254 s each on 16 vCPUs (Intel Xeon).", "r²SCAN+rVV10 single point of a slab in our DFT code, 7 runs (96 to 236 atoms): 58 to 699 s each on 16 vCPUs (Intel Xeon)."]}